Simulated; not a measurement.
{"material": "amorphous Al₅₀Si₅₀ oxynitride with 20% N", "family": "silicate, aluminate and oxynitride glasses", "design": {"Al": 50, "Mg": 0, "Sr": 0, "La": 0, "Y": 0, "Sc": 0, "Ta": 0, "Ti": 0, "nitrogen": 20}, "nominal_atomic_percent": {"Al": 19.3, "Si": 19.3, "O": 49.12, "N": 12.28}, "method": "One small cell of this glass, which a learned potential quenched from the melt. r²SCAN in the DFT code relaxed the atoms without spin, in a cell whose volume the potential had set, and HSE06 was run on the result. A gap lies between a cell's highest filled and lowest empty levels at Γ, so tail and defect states count. The formation energy is from the elements' crystals and O₂ and N₂ molecules, with no correction. The quench is many orders of magnitude faster than any real melt's, and the glass has no hydrogen or pores, so a deposited film may be denser or lighter. This composition may crystallise, unmix or lose nitrogen when it is really melted.", "check_against_measurements": "None of these values has been checked against measurements.", "atoms_in_the_cell": {"Al": 16, "N": 10, "O": 39, "Si": 15}, "shows_crystalline_order": false, "formation_energy_ev_per_atom": -2.556, "r2scan_gap_ev": 3.795, "hse06_gap_ev": 4.741, "relaxation": {"converged": true, "steps": 6, "energy_change_ev": -0.083, "largest_force_left_ev_per_angstrom": 0.024}, "structure_from_the_learned_potential": {"cubic_cell_side_angstrom": 9.965, "positions_angstrom": {"Al": [[0.042, 7.342, 3.511], [7.056, 6.533, 4.394], [0.437, 1.12, 1.273], [7.122, 8.072, 6.721], [4.121, 0.514, 3.231], [4.65, 0.268, 6.226], [2.386, 1.892, 8.969], [2.207, 8.543, 1.692], [9.668, 2.379, 4.269], [5.583, 2.966, 7.005], [2.148, 5.308, 3.975], [2.977, 3.12, 1.598], [2.929, 2.306, 4.926], [1.469, 0.012, 4.244], [7.765, 1.388, 9.254], [9.573, 5.521, 5.828]], "N": [[9.305, 5.039, 1.343], [0.919, 5.48, 7.168], [1.076, 7.155, 1.997], [8.472, 1.049, 4.663], [9.031, 3.912, 5.085], [9.074, 0.066, 0.286], [6.567, 9.772, 5.809], [7.968, 7.743, 0.62], [6.428, 0.267, 0.215], [4.383, 9.711, 7.978]], "O": [[8.175, 6.846, 5.771], [3.397, 6.463, 4.122], [6.709, 5.387, 1.248], [1.628, 2.307, 0.588], [2.44, 4.033, 5.252], [8.21, 2.726, 0.332], [4.308, 2.096, 6.1], [1.445, 0.089, 2.377], [1.93, 4.546, 2.315], [1.245, 1.686, 4.772], [0.622, 5.983, 4.451], [1.699, 5.632, 9.778], [6.808, 2.621, 5.74], [4.949, 6.062, 9.329], [8.42, 1.407, 7.587], [5.985, 4.517, 7.514], [8.074, 8.678, 8.002], [3.356, 2.154, 3.1], [0.166, 7.504, 8.99], [3.934, 1.641, 9.861], [0.442, 8.68, 4.498], [8.28, 6.732, 3.086], [9.753, 2.389, 2.418], [4.326, 4.098, 1.102], [4.565, 6.646, 1.817], [6.41, 4.95, 4.594], [7.648, 9.379, 2.733], [6.033, 1.864, 8.304], [7.527, 3.345, 2.938], [2.94, 8.833, 0.197], [5.783, 7.654, 4.004], [2.305, 3.121, 7.752], [5.711, 7.104, 7.004], [2.443, 7.665, 7.921], [5.747, 0.872, 3.517], [3.619, 5.359, 7.155], [3.706, 8.785, 2.765], [1.797, 0.364, 8.368], [3.298, 0.21, 4.867]], "Si": [[7.44, 3.73, 4.562], [5.083, 5.821, 7.728], [7.727, 1.194, 6.178], [1.008, 5.607, 1.307], [2.289, 4.478, 6.908], [7.107, 0.209, 4.054], [8.926, 8.473, 9.331], [5.132, 0.749, 9.195], [2.869, 9.106, 8.579], [7.558, 9.368, 1.111], [1.341, 6.556, 8.431], [4.408, 7.325, 3.255], [8.628, 3.446, 1.693], [5.11, 5.462, 0.849], [8.057, 6.27, 1.469]]}}, "structure_relaxed_by_dft": {"cubic_cell_side_angstrom": 9.965, "positions_angstrom": {"Al": [[0.04, 7.349, 3.537], [7.042, 6.512, 4.39], [0.437, 1.12, 1.275], [7.119, 8.07, 6.736], [4.119, 0.512, 3.231], [4.664, 0.276, 6.249], [2.37, 1.861, 8.947], [2.192, 8.535, 1.69], [9.677, 2.386, 4.279], [5.599, 2.985, 7.0], [2.149, 5.33, 3.965], [3.004, 3.109, 1.558], [2.942, 2.3, 4.924], [1.46, 0.002, 4.263], [7.767, 1.395, 9.246], [9.57, 5.504, 5.838]], "N": [[9.298, 5.038, 1.361], [0.92, 5.478, 7.175], [1.075, 7.148, 2.028], [8.479, 1.048, 4.665], [9.018, 3.908, 5.078], [9.078, 0.078, 0.275], [6.579, 9.777, 5.804], [7.993, 7.748, 0.619], [6.433, 0.28, 0.227], [4.376, 9.714, 7.991]], "O": [[8.153, 6.832, 5.771], [3.388, 6.493, 4.149], [6.683, 5.429, 1.314], [1.631, 2.289, 0.573], [2.444, 4.039, 5.243], [8.18, 2.742, 0.333], [4.313, 2.103, 6.107], [1.431, 0.082, 2.392], [1.943, 4.547, 2.3], [1.253, 1.687, 4.775], [0.618, 5.979, 4.464], [1.701, 5.64, 9.787], [6.808, 2.609, 5.732], [4.991, 6.1, 9.325], [8.438, 1.412, 7.581], [6.009, 4.534, 7.515], [8.072, 8.677, 8.01], [3.369, 2.153, 3.08], [0.196, 7.529, 8.983], [3.92, 1.634, 9.862], [0.443, 8.672, 4.54], [8.278, 6.747, 3.097], [9.744, 2.388, 2.416], [4.338, 4.098, 1.048], [4.472, 6.628, 1.798], [6.395, 4.935, 4.594], [7.691, 9.396, 2.735], [6.032, 1.848, 8.282], [7.507, 3.323, 2.936], [2.926, 8.838, 0.204], [5.79, 7.638, 3.951], [2.302, 3.099, 7.734], [5.692, 7.113, 6.975], [2.473, 7.64, 7.929], [5.75, 0.848, 3.497], [3.619, 5.337, 7.193], [3.694, 8.789, 2.765], [1.793, 0.33, 8.345], [3.3, 0.231, 4.87]], "Si": [[7.433, 3.723, 4.55], [5.088, 5.829, 7.73], [7.734, 1.192, 6.181], [1.003, 5.615, 1.312], [2.286, 4.474, 6.913], [7.119, 0.211, 4.048], [8.945, 8.477, 9.327], [5.136, 0.757, 9.195], [2.87, 9.086, 8.582], [7.575, 9.378, 1.115], [1.353, 6.555, 8.433], [4.388, 7.324, 3.238], [8.602, 3.441, 1.698], [5.104, 5.485, 0.843], [8.058, 6.282, 1.484]]}}, "run_times": ["a learned potential's quench at 7 K/ps in LAMMPS, 4 melts to a run, 4 runs (399 atoms): 4,614 to 4,731 s each on 4 vCPUs (AMD EPYC).", "a learned potential's quench of 6 small cells in LAMMPS (83 atoms): 305 s on 4 vCPUs (AMD EPYC).", "r²SCAN relaxation, 6 runs (80 to 83 atoms): 34 to 77 s each on 16 vCPUs (AMD EPYC, Intel Xeon).", "r²SCAN single point, 6 runs (80 to 83 atoms): 7 to 18 s each on 16 vCPUs (AMD EPYC, Intel Xeon).", "HSE06 single point, 6 runs (80 to 83 atoms): 14 to 30 s each on 16 vCPUs (AMD EPYC, Intel Xeon)."]}